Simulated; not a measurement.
{"formula": "Gd2SnAt2", "space_group": "P-3m1", "property": "relaxed structure and formation energy", "method": {"name": "r²SCAN+rVV10", "program": "our DFT code", "known_error": "On layered crystals in our tests, it missed measured formation enthalpies by 0.08 eV per atom and volumes by 1.9% on average."}, "notes": ["DFT took every step of the relaxation. No distortion of lower symmetry was looked for, except any that an order of spins or orbitals brings, so the crystal may be unstable against one.", "The values with spin–orbit coupling rest on a further run, with no atom moved and the spins started along c. All the others leave it out. In our tests on six compounds, our DFT code and VASP differed by 0.01 eV per atom on average in the coupling's effect on the formation energy.", "The hull is built from a list of measured and predicted phases of these elements, in the same method. Most of those were relaxed by a learned potential and then loosely by DFT, which in a few left the potential's cell as it was.", "Our list of phases has no other structure of this formula, so none was compared.", "Nearly all the compounds of At from which the hull is built are copies of like elements' compounds, so a missing competing phase is likelier than usual.", "Spin–orbit coupling, left out unless a result names it, is strong in At. In our r²SCAN tests it raised four astatides' formation energies by 0.2 eV per At atom, lowered KAtF₄'s by as much, and narrowed the astatides' gaps by up to 0.9 eV.", "Astatine has no stable isotope, so this crystal is radioactive.", "Its gap is called direct or indirect in the zone of the magnetic cell, which is twice as large as the crystal's primitive cell and folds its bands.", "With spin–orbit coupling a gap in r²SCAN+rVV10 is usually too narrow, so it needn't be nearer the real one than the gap without.", "r²SCAN+rVV10 can choose the wrong magnetic order, or give one to a crystal that really has none."], "caution": "Some of these results are doubtful; see the notes after them.", "structure": {"cell": {"a": 4.437, "c": 10.978}, "sites": [["Gd", "2d", "1/3", "2/3", 0.1544], ["Sn", "1a", 0, 0, 0], ["At", "2d", "1/3", "2/3", 0.6587]], "relaxed_in": "r²SCAN+rVV10", "before_relaxation": {"source": "a guess, made by putting other elements into another crystal's structure, with its cell estimated from like compounds, by learned potentials and a fit to DFT's volumes", "space_group": "P-3m1", "cell": {"a": 4.43, "c": 11.446}, "sites": [["Gd", "2d", "1/3", "2/3", 0.1548], ["Sn", "1a", 0, 0, 0], ["At", "2d", "1/3", "2/3", 0.6743]]}}, "values": {"formation_energy_eV_per_atom": -1.128, "energy_above_hull_meV_per_atom": 0, "band_gap_eV": 0.18, "gap_is_direct": true, "least_direct_gap_eV": 0.18, "density_g_per_cm3": 7.57, "volume_Å3_per_atom": 37.44, "magnetic_order": "antiferromagnetic", "kind_of_order_is_decided_in_this_method": true, "net_moment_μB_per_formula_unit": 0.0, "formation_energy_with_spin_orbit_eV_per_atom": -1.049, "band_gap_with_spin_orbit_eV": 0.0, "dimensions_of_bonding": 2, "is_polar": false, "nearest_neighbours_Å": {"Gd–Sn": 3.07, "Gd–At": 3.28}, "neighbours": {"Gd": "3 Sn at 3.07 Å and 3 At at 3.28 Å", "Sn": "6 Gd at 3.07 Å [octahedron]", "At": "3 Gd at 3.28 Å"}, "lowest_mixture_of_other_formulas": [{"formula": "Gd5Sn4", "space_group": "Pnma", "share_of_atoms": 0.45, "formation_energy_eV_per_atom": -0.885, "structure_is_by_analogy": true}, {"formula": "GdAt3", "space_group": "R-3", "share_of_atoms": 0.4, "formation_energy_eV_per_atom": -1.312, "structure_is_by_analogy": true}, {"formula": "GdAt2", "space_group": "R3m", "share_of_atoms": 0.15, "formation_energy_eV_per_atom": -1.262, "structure_is_by_analogy": true}], "energy_above_that_mixture_meV_per_atom": -16}, "notes_on_the_results": {"notes": ["The strongest bonds, judged by their lengths, form layers, and the shortest contact between those is At–At at 4.32 Å.", "The formation energy is relative to ferromagnetic hcp Gd, grey Sn and solid At₂ (a calculated form, as the solid has never been made).", "The relaxed crystal is itself among the listed phases, one built by analogy with a form of Gd₂SnI₂.", "With spin–orbit coupling any gap is at most 0.01 eV.", "In r²SCAN+rVV10, a gap as narrow as this crystal's is often half the real one, or less."]}, "run_times": {"relaxation_and_ground_state": ["Our DFT code, r²SCAN+rVV10 single point, 5 runs (5 atoms, spin-polarised): from 45 s (50 k-points) to 93 s (243 k-points, light settings) on 4 vCPUs (Intel Xeon), summing to 6.4 min.", "Our DFT code, r²SCAN+rVV10 single point, 7 runs (10 atoms, spin-polarised, light settings): from 27 s (150 k-points) to 2.2 min (200 k-points) on 16 vCPUs (Intel Xeon), summing to 7.8 min.", "Our DFT code, r²SCAN+rVV10 relaxation, 4 runs (spin-polarised): from 66 s (5 atoms, 605 k-points, 4 steps) to 7.5 min (10 atoms, 288 k-points, 7 steps) on 16 vCPUs, summing to 13 min.", "Our DFT code, r²SCAN+rVV10 single point with band energies, 7 runs (10 atoms, spin-polarised): from 33 s (36 k-points, bands at 13 k-points) to 2.1 min (288 k-points, bands at 115 k-points) on 16 vCPUs, summing to 11 min.", "Our DFT code, r²SCAN+rVV10+SOC single point with band energies (10 atoms, 36 k-points, bands at 13 k-points): 8.0 min on 16 vCPUs (Intel Xeon).", "Together these used 11 vCPU-hours."]}}